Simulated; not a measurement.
{"series": "Pairs of Na on a site of Mg with a defect on a site of O in rock-salt MgO, at the charge -1", "what_changes": "the partner", "about": "These values are gathered from the members' own records, and the series may have further members that aren't given here. A pair of members is compared in the methods that have both. The methods disagree on it if two put it in opposite orders, each by more than any stated margin, and it's otherwise too close to tell if one is within that margin. Signs are counted likewise. A percentage is null where the mean size is within the margin. Agreement between methods doesn't show that they're right.", "quantities": [{"quantity": "the relaxation volume with the Fermi level tied to the valence band's edge, in Å³", "methods_and_checks": ["Plane-wave PAW DFT, from supercells' stresses, with each method on its own lattice. Against measurements, and as a share of their mean size, HSE06 missed the volumes of 12 dopants in Si, Ge, GaAs and diamond by 20% on average, the pressure shifts of 16 levels in Si, Ge, GaAs and InP by 19%, and the traceless dipoles of 6 defects in Si and diamond by 26%, with every clear sign right. Most of those levels' shifts are largely the band's own. No other host was checked, and so no oxide or nitride."], "members": [{"member": "N on a site of O", "HSE06": 8.6, "DD-r²SCAN": 8.3, "r²SCAN": 8.3}, {"member": "a vacancy of O", "HSE06": 7.7, "DD-r²SCAN": 7.3, "r²SCAN": 7.4}], "agreement": {"margin": 0.7, "all methods": {"on_each_member's_sign": {"agree": 2, "disagree": 0}, "on_each_pair's_order": {"agree": 1, "disagree": 0}}, "DD-r²SCAN against HSE06": {"on_each_member's_sign": {"agree": 2, "disagree": 0}, "on_each_pair's_order": {"agree": 1, "disagree": 0}, "mean_difference": -0.35, "mean_absolute_difference_as_percent_of_the_mean_size": 4.3, "mean_absolute_difference_in_changes_between_members_as_percent_of_their_mean_size": 11.1}, "r²SCAN against HSE06": {"on_each_member's_sign": {"agree": 2, "disagree": 0}, "on_each_pair's_order": {"agree": 1, "disagree": 0}, "mean_difference": -0.3, "mean_absolute_difference_as_percent_of_the_mean_size": 3.7, "mean_absolute_difference_in_changes_between_members_as_percent_of_their_mean_size": 0.0}}}]}